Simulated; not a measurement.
{"formula": "Fr2AuAsCl6", "space_group": "Fm-3m", "property": "orbital make-up of the electronic states", "method": {"name": "r²SCAN+rVV10, with Löwdin's projections of the states", "program": "our DFT code", "known_error": "In our tests on 61 crystals, our DFT code and VASP agreed within 0.05 eV on a centre and 1 point on a share nine times in ten, but another choice of orbitals often changes a share by 10 to 60% of itself, and typically moves a centre by 0.1 eV, or by 0.3 for an early metal's d and 0.7 for a metal's p."}, "notes": ["Our DFT code projects the states on free atoms' orbitals, made orthogonal by Löwdin's method, and our own script averages over energy, so counts and shares are approximate.", "A shell's centre is the mean energy of the middle 80% of its filled states, over all its element's atoms, and its marks are the means around their 10% and 90% points. Its count includes its share of the bonds, so a formally empty shell has one too.", "Energies are from the valence-band top, and states are counted down to −12 eV, or −17 for As 4s, As 4p and Cl 3p. A shell may have gaps between its marks, so its centre is a mean and needn't be a level. Weight in a distant band can pull a mark far out, and the centre too.", "The shares of the highest filled and the lowest empty state are means over any states that are degenerate with them. Those within 0.3 eV can differ, since a flatter band nearby can outweigh that state.", "These states are calculated without spin–orbit coupling, which would split Au 5d.", "The remaining notes are on the crystal's structure and ground state.", "Nearly all the compounds of Fr from which the hull is built are copies of like elements' compounds, so a missing competing phase is likelier than usual."], "caution": "Some of these results are doubtful; see the notes after them.", "structure": {"cell": {"a": 10.385}, "sites": [["Fr", "8c", 0.25, 0.25, 0.25], ["As", "4a", 0, 0, 0], ["Au", "4b", 0.5, 0.5, 0.5], ["Cl", "24e", 0.2426, 0, 0]], "relaxed_in": "r²SCAN+rVV10", "starting_structure": "a guess, made by putting other elements into a known structure and scaling its cell"}, "values": {"filled_shells": {"As 4s": {"electrons_per_atom": 1.9, "centre_eV": -10.57, "lower_mark_eV": -16.0, "upper_mark_eV": -2.4}, "As 4p": {"electrons_per_atom": 2.3, "centre_eV": null, "lower_mark_eV": null, "upper_mark_eV": -1.8}, "Au 5d": {"electrons_per_atom": 9.7, "centre_eV": -2.89, "lower_mark_eV": -4.8, "upper_mark_eV": -1.3}, "Cl 3p": {"electrons_per_atom": 5.5, "centre_eV": -3.51, "lower_mark_eV": -6.0, "upper_mark_eV": -2.2}}, "shares_within_0.3_eV_of_the_valence_band_top_percent": {"Cl 3p": 52, "Au 5d": 34, "As 4s": 10, "As 4p": 2, "the rest": 2}, "shares_within_0.3_eV_of_the_conduction_band_bottom_percent": {"As 4p": 43, "Cl 3p": 9, "Au 5d": 1, "the rest": 46}, "shares_of_the_highest_filled_state_percent": {"Cl 3p": 53, "Au 5d": 35, "As 4s": 10, "the rest": 2}, "shares_of_the_lowest_empty_state_percent": {"As 4p": 44, "Cl 3p": 5, "Au 5d": 1, "the rest": 49}}, "ground_state": {"method": "r²SCAN+rVV10", "program": "our DFT code", "energy_above_hull_meV_per_atom": 91, "magnetic_order": "none"}, "notes_on_the_results": {"notes": ["Part of As 4p lies far down, among the s bands, which pull its lower mark down to −15.3 eV, and can pull its centre too, which comes out at −6.32 eV, so neither is given as a value.", "The rest of the states lies in shells that aren't named, such as most elements' outer s, or in no orbital, as between the atoms. At the conduction-band bottom it is so large that the named shells are a poor description. Most metals' empty p shells aren't projected on, so their neighbours' counts and shares take in part of that weight.", "The remaining notes are on the crystal's structure and ground state.", "In r²SCAN+rVV10, a gap as narrow as this crystal's is often half the real one, or less."]}, "run_times": {"this_property": ["Our DFT code, r²SCAN+rVV10 single point with density of states (10 atoms, 5×5×5 k-mesh, 10×10×10 k-mesh for the density of states): 7 s on 16 vCPUs (AMD EPYC)."]}}